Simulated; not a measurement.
{"reaction": "Sn(N(CH3)2)4 + SiH4 → Sn(N(CH3)2)3(SiH3) + HN(CH3)2", "what": "Silylation in the gas: the SiH3 of SiH4 takes the place of N(CH3)2 on Sn, and that leaves with its H.", "about": "One reaction of two uncharged molecules in the gas. The first is a precursor for atomic layer or chemical vapour deposition, a fragment of one or the product of its earlier exchanges, and the other a co-reactant, etchant, by-product or radical that it may meet. Such reactions run where doses overlap, and are only analogues of those on a surface. The reaction was listed by rule, so the same pair may react faster in another way, and its molecules may never have been made. Each is taken as a monomer, though some, such as BH3 and many of Al's, dimerise. Formulas show which atoms are joined, and no multiple bonds.", "method": {"program": "PySCF 2.15.1, in Gaussian basis sets with density fitting. Elements beyond Kr have scalar-relativistic core potentials, and lighter ones no relativity.", "search": "The learned potential OrbMol-v2 searched each molecule's shapes, conformers and spins. It sought the path from random guesses with the bonds half made, and by drawing the free molecules together, and followed each saddle down on both sides. Isomers of one complex are taken to interconvert freely.", "structures": "The lowest few forms of each molecule and the lowest path's saddles were relaxed in ωB97X-D3(BJ), in def2-TZVP with def2-SVP on C and H. So were that path's intermediates, and the reactants' complex and the deepest one where the potential binds them by over 34 kJ/mol, in one whole spin. That functional also gave the harmonic vibrations (by finite differences), the dipoles, the Mayer bond orders and the Hirshfeld charges, whose free atoms are spherical, spin-restricted Hartree–Fock ones.", "energies": "Single points on those structures in def2-TZVPD, with no counterpoise correction. ωB97M-V is the main method, and each molecule has the spin that is lowest in it. Open shells are unrestricted, and so is a singlet saddle, pair's complex or molecule with a partly filled d shell, where ωB97X-D3(BJ) finds that lower. Those states were tested for stability only in that functional, from which the others start. The d⁰ molecules of Cr, Ru and Os were tested too, unless a doubt says otherwise, but are taken as open shells only where all four functionals prefer that by 8 kJ/mol or more, since exact exchange favours it. Other singlet molecules are restricted and untested. r²SCAN has no exact exchange, and usually puts barriers too low. Spin–orbit coupling is left out, but for the levels of free O, OH and halogen atoms, which are from separate first-order PBE0 runs in our DFT code.", "thermal_terms": "Ideal gases at 1 bar, of rigid rotors with unscaled harmonic vibrations, each in one conformer. The entropy of modes under about 100 cm⁻¹ is damped by Grimme's formula. All the methods share these terms.", "rates": "Transition-state theory from the free reactants over each saddle, with Eckart's tunnelling. That is in series with their meeting, as hard spheres 5 Å across, and with the products' parting, by detailed balance with such a meeting (or for a single product, with its falling apart at kT/h). They're forward rates, in the limit of high pressure, with any complex in a steady state. An error of 10 kJ/mol changes one eightfold at 300 °C. The shared entropies' error can be tenfold too, and isn't in the spread."}, "known_errors": ["Against measurements on small molecules, ωB97M-V missed three of our five marks. Its reaction enthalpies are off by 7 kJ/mol on average (8%) in 27 cases with no transition metal, which passed, and by 20 (24%) in 14 with one, which missed. Its 16 rates of abstraction are off threefold on average, which passed. Its 12 other rates are off twentyfold, and their changes between like cases by 106%, which missed. The worst are its only two of transition metals: Ti(NMe2)4 with NH3 is ten million times too slow, for no known reason, and Fe(CO)4 with H2, which changes spin, 20,000 times too fast. Its 20 activation energies are off by 7 kJ/mol (42%), which missed. In that order CCSD(T), which lacks that Ti case, is off by 6%, 16%, elevenfold, eightfold and 21%. Four more cases have no calculated rate. Nearly all the rates are of silanes and germanes, and none is of Mo, W, Ru, Rh or Ir, nor of an exchange between centres, a silylation, an addition to an oxo or a transfer of O.", "In 47 random cases with a rate, most of them small, a separate search from other random starts gave one over ten times higher in 1 (2%), by 300,000 times, and over ten times lower in 2.", "DFT refines only the potential's lowest saddle for a stage, unless that fails. "], "molecules": {"Sn(N(CH3)2)4": {"spin": "singlet", "reacting_bonds": ["Sn–N 2.01 Å, order 0.87"], "charges_e": ["Sn +0.66"], "dipole_D": 0.01, "symmetry_number": 4}, "SiH4": {"spin": "singlet", "reacting_bonds": ["H–Si 1.48 Å, order 0.96"], "dipole_D": 0.0, "symmetry_number": 12}, "Sn(N(CH3)2)3(SiH3)": {"spin": "singlet", "reacting_bonds": ["Sn–Si 2.54 Å, order 0.92"], "charges_e": ["Sn +0.52"], "dipole_D": 0.62, "symmetry_number": 1}, "HN(CH3)2": {"spin": "singlet", "reacting_bonds": ["H–N 1.01 Å, order 0.98"], "dipole_D": 1.07, "symmetry_number": 1}}, "reaction_enthalpy_at_298_K_kJ_mol": {"ωB97M-V": -16.3, "PW6B95-D3(BJ)": -24.1, "PBE0-D3(BJ)": -31.6, "r²SCAN-D4": -23.8, "range": "15.3 kJ/mol, 64% of their mean size", "signs": "agree"}, "of_which_zero_point_kJ_mol": 10.4, "reaction_entropy_at_298_K_J_mol_K": 48.7, "ωB97M-V_reaction_free_energy_at_1_bar_kJ_mol": {"100 °C": -34.5, "200 °C": -39.4, "300 °C": -44.3, "400 °C": -49.2}, "paths": [{"whole_spin": "singlet", "tries": 248, "path": "The lowest found. A lower one may exist.", "stages": [{"saddle_between": "the reactants' complex and the products' complex, by descents in DFT", "imaginary_mode_cm-1": "192i", "enthalpy_over_the_free_reactants_at_298_K_kJ_mol": {"ωB97M-V": 112.3, "PW6B95-D3(BJ)": 106.0, "PBE0-D3(BJ)": 89.5, "r²SCAN-D4": 96.3, "range": "22.8 kJ/mol, 23% of their mean size", "signs": "agree"}, "of_which_zero_point_kJ_mol": 3.3, "entropy_at_298_K_J_mol_K": -126.6, "parting": ["Sn–N 2.13 Å, order 0.61", "H–Si 2.03 Å, order 0.61"], "forming": ["Sn–Si 3.79 Å, order 0.15", "H–N 1.16 Å, order 0.52"], "charge_on_the_first_reactants_atoms_e": 0.39, "structure_Å": "Sn 0.00 0.00 0.00; C -2.32 -1.21 -1.37; H -2.56 -1.67 -2.35; H -3.02 -1.64 -0.62; H -2.53 -0.13 -1.45; N -0.93 -1.43 -1.03; C -0.58 -2.83 -0.90; H -0.71 -3.36 -1.86; H -1.21 -3.36 -0.15; H 0.47 -2.95 -0.58; C -0.39 -1.31 2.64; H -0.95 -1.14 3.58; H 0.54 -1.84 2.89; H -1.00 -1.96 2.00; N -0.16 -0.03 1.98; C 0.70 0.86 2.75; H 0.26 1.05 3.74; H 0.79 1.83 2.24; H 1.72 0.45 2.91; C -1.70 2.46 0.29; H -2.72 2.31 -0.11; H -1.68 2.06 1.32; H -1.52 3.55 0.35; N -0.68 1.81 -0.51; C -0.67 2.24 -1.89; H 0.11 1.73 -2.46; H -1.64 2.05 -2.41; H -0.48 3.33 -1.96; C 2.11 -0.41 -2.21; H 1.68 0.30 -2.93; H 3.17 -0.56 -2.43; H 1.58 -1.37 -2.31; N 1.96 0.07 -0.83; C 2.68 1.31 -0.54; H 2.72 1.47 0.55; H 2.19 2.18 -1.01; H 3.72 1.24 -0.91; Si 2.81 -2.26 1.18; H 3.10 -1.86 2.61; H 1.91 -3.46 1.40; H 4.10 -2.93 0.78; H 2.36 -0.77 -0.13"}], "lowest_complexes_found": [{"what": "the products' complex", "enthalpy_over_the_free_reactants_at_298_K_kJ_mol": {"ωB97M-V": -52.4, "PW6B95-D3(BJ)": -58.4, "PBE0-D3(BJ)": -63.0, "r²SCAN-D4": -53.8, "range": "10.6 kJ/mol, 19% of their mean size", "signs": "agree"}, "entropy_at_298_K_J_mol_K": -120.4, "parting": ["Sn–N 3.14 Å, order 0.06", "H–Si 3.49 Å, order 0.00"], "forming": ["Sn–Si 2.52 Å, order 0.93", "H–N 1.02 Å, order 0.94"], "charge_on_the_first_reactants_atoms_e": -0.07}]}], "rates": {"°C": [100, 200, 300, 400], "log10_rate_constant_cm3_per_molecule_and_s": {"ωB97M-V": [-28.7, -25.2, -22.9, -21.2], "PW6B95-D3(BJ)": [-27.9, -24.5, -22.3, -20.7], "PBE0-D3(BJ)": [-25.5, -22.7, -20.8, -19.5], "r²SCAN-D4": [-26.5, -23.5, -21.4, -20.0], "range": [3.2, 2.5, 2.1, 1.7]}, "ωB97M-V_log10_chance_per_collision": [-19.4, -15.9, -13.6, -12.0], "ωB97M-V_limited_at_300_°C_by": "a saddle", "ωB97M-V_tunnelling_factor_at_the_highest_saddle": [1.0, 1.0, 1.0, 1.0]}, "run_times": ["search over shapes, conformers and spins, with the learned potential OrbMol-v2, 2 runs (32 to 37 atoms): 169 to 261 s each on 16 vCPUs (AMD EPYC).", "ωB97X-D3(BJ) relaxations and vibrations, and single points in four functionals, in PySCF, 2 runs (32 to 37 atoms): 3,603 to 5,681 s each on 16 vCPUs (AMD EPYC, Intel Xeon).", "search over shapes, conformers and spins, with the learned potential OrbMol-v2, 2 runs (5 to 10 atoms): 13 to 25 s each on 4 vCPUs (AMD EPYC, Intel Xeon).", "ωB97X-D3(BJ) relaxations and vibrations, and single points in four functionals, in PySCF, 2 runs (5 to 10 atoms): 24 to 95 s each on 4 vCPUs (AMD EPYC).", "search for a reaction's path, with the learned potential OrbMol-v2, 2 runs (42 atoms): 1,905 to 2,705 s each on 16 vCPUs (Intel Xeon).", "ωB97X-D3(BJ) saddle search and vibrations, and single points in four functionals, in PySCF (42 atoms): 21,036 s on 32 vCPUs (AMD EPYC).", "ωB97X-D3(BJ) relaxation of a complex, its vibrations, and single points in four functionals, in PySCF (42 atoms): 4,611 s on 32 vCPUs (AMD EPYC)."]}